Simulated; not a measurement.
{"formula": "Mn5Ge3B", "space_group": "P6_3/mcm", "property": "magnetocrystalline anisotropy and orbital moments", "method": {"name": "r²SCAN with spin–orbit coupling, in the projected form, by second variation, summed by tetrahedra, without the spins' canting", "program": "dft", "known_error": "On 20 ferromagnetic metals in our tests, given their measured structures and orders, it had the measured easy direction for 16 and the anisotropy constant within a factor of two for 10, but another order can reverse its sign. r²SCAN has no unique form for spins that can tilt. On 60 random magnets with small cells, in the DFT code but with smearing, older PAW data and coarser k-meshes, the spin–orbit part in its multicollinear form, which we trust less, differed from the projected form's by a median of 21%, and had the other sign for 6."}, "notes": ["The anisotropy is for 0 K, and includes the dipolar energy. We haven't tested the orbital moments against measurements.", "An element's sites are numbered as they come in the structure.", "The remaining notes are on the crystal's structure and ground state.", "r²SCAN can give a metal moments that are too large, or that the real one lacks, and can choose the wrong order."], "structure": {"cell": {"a": 7.203, "c": 4.967}, "sites": [["Mn", "4d", "1/3", "2/3", 0], ["Mn", "6g", 0.2382, 0, 0.25], ["Ge", "6g", 0.5979, 0, 0.25], ["B", "2b", 0, 0, 0]], "relaxed_in": "r²SCAN", "starting_structure": "a guess, made by putting other elements into another crystal's structure, and relaxing or resizing it with learned potentials"}, "values": {"anisotropy_constant_MJ_per_m3": -0.13, "anisotropy_energy_meV_per_magnetic_atom": -0.018, "easy_plane_at_right_angles_to": "c", "direction_is_clear_of_the_k_point_error": true, "field_that_turns_it_out_of_the_plane_T": 0.24, "spin_magnetisation_T": 1.37, "orbital_moments_μB": {"spins along c": {"Mn1": 0.025, "Mn2": 0.02, "Ge": -0.002}, "spins along a": {"Mn1": 0.019, "Mn2": 0.018, "Ge": -0.001}}}, "ground_state": {"method": "r²SCAN", "program": "dft", "energy_above_hull_meV_per_atom": 60, "magnetic_order": "ferromagnetic"}, "notes_on_the_results": {"notes": ["Spin–orbit coupling is added to the collinear state by second variation. In r²SCAN the spin moments within atomic spheres are Mn1 2.64, Mn2 2.80, Ge −0.17, B −0.28 μB.", "The spins lie in the plane at right angles to c. Along c they cost 0.0181 meV per magnetic atom more, so K = −0.130 MJ/m³, to within about 0.012 from the k-points and how they are summed.", "In meV per magnetic atom, the energy along a less that along c is made of −0.0350 from spin–orbit coupling in second variation with smearing, +0.0001 from removing the smearing and +0.0168 from the dipolar fields between the atoms (without a sample's shape). Half the change in each element's spin–orbit energy is Mn −0.0114, Ge −0.0227, B −0.0001. That splits what two elements cause together equally between them, and would add up to the first part if second order were exact.", "Orbital moments are means over a site's atoms, projected on orthogonalised (Löwdin) atomic orbitals, in second variation, and positive where parallel to the atom's spin.", "As a magnet it has no easy axis, and so no magnetic hardness.", "The dipolar part is summed over the spin density of the run without spin–orbit coupling. It leaves out each atom's field on itself, taking an atom to be all the points that lie nearest to it. With touching spheres as the atoms, it would be +0.0165 meV per magnetic atom, in place of +0.0168.", "In its projected form, r²SCAN sees the spin density only along the direction that is being tested, so a tilt of the spins away from that direction has no exchange field. Symmetry lets the spins cant when they lie along some of these directions. The projected form leaves out the energy of that canting, which can exceed the whole anisotropy, and reverse its sign.", "The finest k-mesh has 1,600 points. The directions' energies are summed on it by tetrahedra, which have no smearing but converge more slowly with the k-mesh. The density, the spin and orbital moments and the elements' shares have a Gaussian smearing of 0.1 eV. The PAW data and the cutoff, of 528 eV, are the defaults of the DFT code."]}, "run_times": {"this_property": ["r²SCAN single point (18 atoms, 200 k-points, spin-polarised): 70 s on 4 vCPUs (Intel Xeon).", "NumPy and SciPy, dipolar sum over the spin density: 23 s on 4 vCPUs (Intel Xeon).", "r²SCAN single point with force-theorem magnetic anisotropy, continued from the converged state (18 atoms, 200 k-points, 1,600-point k-mesh for the non-self-consistent bands, spin-polarised): 12 min on 4 vCPUs (Intel Xeon).", "Together these used 52 vCPU-minutes."]}}